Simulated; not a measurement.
{"formula": "AgOsCl6", "space_group": "P4_2/m", "property": "magnetic ground state among collinear orders", "method": {"name": "r²SCAN", "program": "dft", "known_error": "On insulators without a U in our tests, it told rightly whether a magnet has a net moment or is an antiferromagnet in 124 of 135, missed measured ordered moments by 0.4 μB on average, and gave an order to 9 of 22 that really have none. Its competing phases and elements may have used any of our builds. Put on one zero, their energies agreed within 0.13 meV per atom in nine of ten, but about one magnetic run in fifty ended in another state."}, "notes": ["The moments are spins alone, and a site's is that within a sphere whose radius is about 0.4 of its atom's shortest bond. That holds only a third to three quarters of a 4d or 5d ion's spin.", "A label such as Cl1 counts that element's sites, in the structure's order.", "The values with spin–orbit coupling rest on a further run, with no atom moved and the spins started along c. All the others leave it out.", "With spin–orbit coupling a gap in r²SCAN is usually too narrow, so it needn't be nearer the real one than the gap without.", "The magnetic orders were compared without spin–orbit coupling, which is strong on Os, and can change which is lowest."], "caution": "Some of these results are doubtful; see the notes after them.", "structure": {"cell": {"a": 6.152, "c": 10.706}, "sites": [["Ag", "2e", 0, 0, 0.25], ["Os", "2c", 0, 0.5, 0], ["Cl", "4j", 0.2332, 0.2087, 0], ["Cl", "8k", 0.2087, 0.6656, 0.1533]], "relaxed_in": "r²SCAN", "starting_structure": "a guess, made by putting other elements into another crystal's structure, and relaxing or resizing it with learned potentials"}, "values": {"magnetic_order": "antiferromagnetic", "kind_of_order_is_decided_in_this_method": true, "net_moment_μB_per_formula_unit": 0.0, "site_moments_μB": {"Os": [1.55, -1.55], "Cl1": [0.11, -0.11], "Cl2": [0.08, -0.08]}, "with_spin_orbit": {"sizes_of_spin_moments_μB": {"Os": 1.49}}, "without_it_on_the_same_k_points": {"sizes_of_spin_moments_μB": {"Os": 1.55}}, "list_of_orders": [{"order": "the ground state's order (spins opposed in all of the Os–Os pairs at 6.15 Å and half at 6.90 Å)", "energy_meV_per_magnetic_atom": -29}, {"order": "spins opposed in half of the Os–Os pairs at 6.15 Å and half at 6.90 Å", "energy_meV_per_magnetic_atom": -24}, {"order": "spins opposed in none of the Os–Os pairs at 6.15 Å and all at 6.90 Å", "energy_meV_per_magnetic_atom": -7.2}, {"order": "spins opposed in none of the Os–Os pairs at 6.15 Å and half at 6.90 Å", "energy_meV_per_magnetic_atom": -3.9}, {"order": "parallel spins", "energy_meV_per_magnetic_atom": 0}]}, "ground_state": {"method": "r²SCAN", "program": "dft", "energy_above_hull_meV_per_atom": 0}, "notes_on_the_results": {"notes": ["By their coarse meshes of k-points, the list's energies can be several meV off.", "Spins are opposed in all of the Os–Os pairs at 6.15 Å and in half at 6.90 Å. The spins form alternating (110) layers, 4.3 Å apart. With its spins parallel, the net moment is 3.00 μB per formula unit, which counts the spin outside the spheres too.", "This is the lowest state found from seven collinear starts. The list's distances and energies, per Os, are from rougher runs with fewer k-points, on the structure relaxed from parallel spins. With the full k-points, and relaxed only where that promised a gain, this state lies 29 meV per Os below parallel spins. Relaxing this order promised next to no gain, so its structure is the one to which the parallel start relaxed. The list leaves out further states, from −9.8 up.", "The ground state's band edges weren't searched for again with spin–orbit coupling, so its gap with that may be too wide.", "Without a U, the gap in r²SCAN of a compound with moments on an open d shell can be several times too narrow."]}}